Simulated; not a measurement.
{"property": "how strain changes a point defect's energies", "host": "β-Ga2O3", "formula": "Ga2O3", "defect": "F on a site of O paired with an interstitial H", "symbol": "F_O–H_i", "method": "Plane-wave PAW DFT, in a supercell of 170 sites with one k-point away from Γ, Gaussian smearing of 0.01 eV and no symmetry, at 0 K and without vibrations, dispersion or spin–orbit coupling. Each charge starts from its own lowest site, structure and spin, which a search of many sites, rebonded shapes and random moves had found in r²SCAN and HSE06, without strain and with an older build. HSE06 relaxed the atoms to 0.005 eV/Å without strain, and to 0.01 at each strain of the series. DD-r²SCAN and r²SCAN each moved the atoms again, without strain. Each method has its own lattice and elastic constants, and its cutoff's middle is 510 eV in HSE06, 570 eV in DD-r²SCAN and 570 eV in r²SCAN. DD-r²SCAN is a dielectric-dependent global hybrid on r²SCAN, whose 26.5% of exact exchange is the inverse of r²SCAN's optical permittivity. G₀W₀ gives only the slope of the host's gap, on r²SCAN's orbitals and lattice and among 4×2×2 k-points, and warned that its gap or screening isn't converged. Each relaxed cell was searched for lower electronic states. A strained one starts from the unstrained structure and magnetic order, so another form may come lower under strain. Dipoles come from the stress less the perfect supercell's, averaged over the defect's own symmetry. Charged formation energies have Kumagai and Oba's correction, with r²SCAN's static permittivity and its slope in the strain. Their dipoles take the band edge's own slope, in place of the program's estimated offset.", "known_error": "Against measurements, and as a share of their mean size, HSE06 missed the volumes of 12 dopants in Si, Ge, GaAs and diamond by 20% on average, the pressure shifts of 16 levels in Si, Ge, GaAs and InP by 19%, and the traceless dipoles of 6 defects in Si and diamond by 26%, with every clear sign right. Most of those levels' shifts are largely the band's own. No other host was checked, and so no oxide or nitride.", "definitions": "Strain and stress are positive in tension. The conventional cell's a lies along x and its b in the plane of x and y, and tensors are listed as xx, yy, zz, yz, xz and xy. The elastic dipole is minus the formation energy's slope in the strain, with the atoms' chemical potentials fixed. The relaxation volume is that energy's slope in the pressure, where 1 Å³ is 6.24 meV/GPa. It's the crystal's change of volume at a fixed number of sites. An atom's listed neighbours are only its nearest, and may leave out bonds that are over about a tenth longer. A charged defect's values depend on where its electrons go, and have the Fermi level tied to the valence band's top unless they name the conduction band. Where a strain splits either edge, dipoles and slopes take its mean, while the series takes the highest valence state and the lowest conduction one. Under biaxial strain the crystal is a film on the named plane with a free face, and under uniaxial stress a bar along the named direction with free sides, both by linear elasticity. The values hold only for the printed form and its copies under the host's symmetry. Any form on an unlike site or along an unlike bond wasn't strained, though it can lie close in energy and have slopes of the other sign.", "notes": ["At the charge +2: In the search this pair lay above its separated parts at every Fermi level, so it isn't bound, and would last only while they can't move."], "host_crystal": {"space_group": "C2/m", "a_b_c_Å": {"HSE06": [12.279, 3.042, 5.808], "DD-r²SCAN": [12.163, 3.017, 5.77], "r²SCAN": [12.256, 3.04, 5.809]}, "β_in_HSE06_degrees": 103.8, "volume_per_atom_Å3": {"HSE06": 10.53, "DD-r²SCAN": 10.28, "r²SCAN": 10.51}, "bulk_modulus_GPa": {"HSE06": 181, "DD-r²SCAN": 197, "r²SCAN": 181}, "elastic_constants_in_HSE06_GPa": {"C11": 246, "C12": 127, "C13": 135, "C15": -19, "C22": 357, "C23": 81, "C25": 14, "C33": 358, "C35": 8, "C44": 52, "C46": 18, "C55": 76, "C66": 99}, "band_gap_eV": {"HSE06": 4.19, "DD-r²SCAN": 5.74, "r²SCAN": 3.02}, "gap_under_pressure_meV_per_GPa": {"HSE06": 46.3, "DD-r²SCAN": 44.7, "r²SCAN": 45.0, "G₀W₀": 53.8}, "dipole_to_add_per_unit_charge_for_the_conduction_band_in_HSE06_eV": [8.4, 7.8, 9.0, 0.0, -0.6, 0.0]}, "states": [{"charge": 2, "net_spin_μB": 0, "structure_in_HSE06": {"point_group_within_0.1_Å": "1", "in_words": "One H lies between the sites, with 1 O at 0.97 Å. One F has 1 Ga at 1.93 Å, 2 Ga at 2.19 to 2.26 Å and 1 H at 2.32 Å, and lies 0.17 Å from a site of O, which in the perfect crystal has 3 neighbours at a mean 1.91 Å.", "nearest_atoms_Å": ["H -0.69 0.83 0.40", "F 0.72 -0.83 -0.40", "O -1.63 0.67 0.54", "Ga 1.31 -0.88 1.44", "Ga 1.15 0.75 -1.86", "Ga 1.13 -2.51 -1.86"]}, "Bader_charges_and_volumes_in_HSE06": "H +0.60 e and 1.7 Å³; F -0.81 e and 12.3 Å³; the perfect host's Ga +2.01 e and 7.7 Å³; the perfect host's O -1.34 e and 12.4 Å³", "elastic_dipole_eV": {"HSE06": [3.1, 7.0, 5.2, 0.5, 2.5, -0.7], "r²SCAN": [2.6, 6.4, 4.7, 0.6, 2.3, -0.8]}, "relaxation_volume_Å3": {"HSE06": 4.3, "DD-r²SCAN": 4.0, "r²SCAN": 3.9}, "relaxation_volume_with_the_Fermi_level_at_the_conduction_band_Å3": {"HSE06": 19.1, "DD-r²SCAN": 18.3, "r²SCAN": 18.3}, "slopes_of_the_formation_energy": {"meV_per_%_of_biaxial_strain": {"(0 0 1)": {"HSE06": -73, "DD-r²SCAN": -80, "r²SCAN": -65}}, "meV_per_%_of_strain_under_uniaxial_stress": {"[1 0 0]": {"HSE06": -2, "DD-r²SCAN": -7, "r²SCAN": 0}}}}, {"charge": 0, "net_spin_μB": 0, "structure_in_HSE06": {"point_group_within_0.1_Å": "1", "in_words": "One H lies between the sites, with 1 Ga at 1.61 Å and 1 Ga at 1.83 Å. One F has 1 Ga at 1.94 Å, 2 Ga at 2.10 to 2.14 Å and 1 H at 2.17 Å, and lies 0.20 Å from a site of O, which in the perfect crystal has 3 neighbours at a mean 1.91 Å.", "nearest_atoms_Å": ["H 0.28 -0.75 -0.73", "F -0.29 0.75 0.73", "Ga -0.65 0.43 -1.32", "Ga -0.64 -2.29 -1.13", "Ga -0.61 2.24 1.92", "Ga -0.59 -1.01 1.91"]}, "Bader_charges_and_volumes_in_HSE06": "H -0.45 e and 5.4 Å³; F -0.81 e and 11.5 Å³", "elastic_dipole_eV": {"HSE06": [8.2, 3.3, 12.6, 0.1, -1.2, 0.7], "DD-r²SCAN": [8.8, 3.7, 12.8, 0.1, -1.2, 0.7], "r²SCAN": [8.3, 3.4, 12.2, 0.1, -1.0, 0.7]}, "relaxation_volume_Å3": {"HSE06": 7.1, "DD-r²SCAN": 6.8, "r²SCAN": 7.0}, "slopes_of_the_formation_energy": {"meV_per_%_of_biaxial_strain": {"(0 0 1)": {"HSE06": -37, "DD-r²SCAN": -42, "r²SCAN": -39}}, "meV_per_%_of_strain_under_uniaxial_stress": {"[1 0 0]": {"HSE06": -28, "DD-r²SCAN": -32, "r²SCAN": -30}}}}], "levels": [{"transition": "(+2/0)", "above_the_valence_band_eV": {"HSE06": 3.85, "DD-r²SCAN": 4.59, "r²SCAN": 2.91}, "growth_of_its_distance_from_the_valence_band_meV_per_GPa": {"HSE06": 9, "DD-r²SCAN": 9, "r²SCAN": 10}, "growth_of_its_distance_from_the_conduction_band_meV_per_GPa": {"HSE06": 38, "DD-r²SCAN": 36, "r²SCAN": 35}}], "agreement_of_the_methods": "Each of the defect's volumes and slopes has 3 methods. Of the 8 that aren't close to zero, they agree on every sign, and their range is a median 11% of the largest size. They agree on the order of the charges' volumes.", "series_in_HSE06": {"hydrostatic_pressure": {"volume_change_%": [-1.5, 0.0, 1.5], "pressure_GPa": [2.8, 0.0, -2.63], "band_gap_eV": [4.316, 4.19, 4.065], "charge_+2": {"change_in_formation_energy_meV": [75, 0, -78], "the_same_at_the_conduction_band_meV": [326, 0, -328], "mean_distance_from_H_to_its_1_nearest_O_Å": [0.969, 0.966, 0.965], "mean_distance_from_F_to_its_1_nearest_Ga_Å": [1.927, 1.931, 1.934]}, "charge_0": {"change_in_formation_energy_meV": [121, 0, -118], "mean_distance_from_H_to_its_1_nearest_Ga_Å": [1.608, 1.61, 1.612], "mean_distance_from_F_to_its_3_nearest_Ga_Å": [2.051, 2.061, 2.071]}, "(+2/0)_above_the_valence_band_eV": [3.869, 3.846, 3.826]}, "biaxial_strain_on_(0 0 1)": {"strain_%": [-2.0, -1.0, 0.0, 1.0, 2.0], "stress_GPa": [-7.17, -3.62, 0.0, 3.62, 7.17], "volume_change_per_unit_strain": 1.39, "band_gap_eV": [4.386, 4.293, 4.19, 4.038, 3.861], "rise_of_the_valence_top_beyond_its_mean_slope_meV": [-2, -1, 0, 41, 98], "charge_+2": {"change_in_formation_energy_meV": [153, 75, 0, 8, 49], "the_same_at_the_conduction_band_meV": [544, 281, 0, -296, -610], "mean_distance_from_H_to_its_1_nearest_O_Å": [0.971, 0.968, 0.966, 0.965, 0.964], "mean_distance_from_F_to_its_1_nearest_Ga_Å": [1.934, 1.933, 1.931, 1.927, 1.923]}, "charge_0": {"change_in_formation_energy_meV": [86, 39, 0, -37, -76], "mean_distance_from_H_to_its_1_nearest_Ga_Å": [1.591, 1.601, 1.61, 1.621, 1.632], "mean_distance_from_F_to_its_3_nearest_Ga_Å": [2.053, 2.056, 2.061, 2.067, 2.077]}, "(+2/0)_above_the_valence_band_eV": [3.812, 3.828, 3.846, 3.823, 3.784]}, "uniaxial_stress_along_[1 0 0]": {"strain_%": [-1.0, 0.0, 1.0], "stress_GPa": [-1.6, 0.0, 1.59], "volume_change_per_unit_strain": 0.39, "band_gap_eV": [4.221, 4.19, 4.157], "charge_+2": {"change_in_formation_energy_meV": [0, 0, 4], "the_same_at_the_conduction_band_meV": [61, 0, -63], "mean_distance_from_H_to_its_1_nearest_O_Å": [0.966, 0.966, 0.966], "mean_distance_from_F_to_its_1_nearest_Ga_Å": [1.927, 1.931, 1.935]}, "charge_0": {"change_in_formation_energy_meV": [30, 0, -26], "mean_distance_from_H_to_its_1_nearest_Ga_Å": [1.608, 1.61, 1.613], "mean_distance_from_F_to_its_3_nearest_Ga_Å": [2.063, 2.061, 2.058]}, "(+2/0)_above_the_valence_band_eV": [3.861, 3.846, 3.831]}}, "run_times": ["HSE06 relaxation and search for lower states of the perfect supercell, in the DFT code (170 atoms): 29 s on one H200.", "HSE06 relaxation and search for lower states, in the DFT code (171 atoms): 38 s on one H100.", "HSE06 relaxations and searches for lower states under strain of the perfect supercell, in the DFT code, 2 runs (170 atoms): 53 to 57 s each on one H200.", "HSE06 relaxations and searches for lower states under strain of the perfect supercell, in the DFT code (170 atoms): 91 s on one H100.", "HSE06 relaxations and searches for lower states under strain, in the DFT code, 2 runs (171 atoms): 187 to 273 s each on one H200.", "HSE06 relaxation and search for lower states, in the DFT code (171 atoms): 39 s on one H200.", "DD-r²SCAN relaxation and search for lower states of the perfect supercell, in the DFT code (170 atoms): 42 s on one H200.", "DD-r²SCAN relaxation and search for lower states, in the DFT code, 2 runs (171 atoms): 41 to 42 s each on one H200.", "r²SCAN relaxation and search for lower states of the perfect supercell, in the DFT code (170 atoms): 139 s on 8 vCPUs (AMD EPYC).", "r²SCAN relaxation and search for lower states, in the DFT code, 2 runs (171 atoms): 132 to 232 s each on 8 vCPUs (AMD EPYC)."]}